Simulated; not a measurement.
{"formula": "La6TcBr10", "space_group": "P-1", "property": "orbital make-up of the electronic states", "method": {"name": "r²SCAN+rVV10, with Löwdin's projections of the states", "program": "our DFT code", "known_error": "In our tests on 61 crystals, our DFT code and VASP agreed within 0.05 eV on a centre and 1 point on a share nine times in ten, but another choice of orbitals often changes a share by 10 to 60% of itself, and typically moves a centre by 0.1 eV, or by 0.3 for an early metal's d and 0.7 for a metal's p."}, "notes": ["Our DFT code projects the states on free atoms' orbitals, made orthogonal by Löwdin's method, and our own script averages over energy, so counts and shares are approximate.", "A shell's centre is the mean energy of the middle 80% of its filled states, over all its element's atoms, and its marks are the means around their 10% and 90% points. Its count includes its share of the bonds, so a formally empty shell has one too.", "Energies are from the valence-band top, and states are counted down to −12 eV, or −17 for La 5d and Br 4p. A shell may have gaps between its marks, so its centre is a mean and needn't be a level. Weight in a distant band can pull a mark far out, and the centre too.", "The shares of the highest filled and the lowest empty state are means over any states that are degenerate with them. Those within 0.3 eV can differ, since a flatter band nearby can outweigh that state.", "The rest of the states lies in shells that aren't named, such as most elements' outer s, or in no orbital, as between the atoms. Most metals' empty p shells aren't projected on, so their neighbours' counts and shares take in part of that weight.", "The d shell of La is wide enough to take in part of the neighbours' states, so its weight in the filled states can be too high.", "The f shell of La is empty in the free atom, so its count is mixed in from other states, and its weight in the filled states depends much on the projection.", "r²SCAN puts the empty f levels of La too low, so their share of the lowest empty states can be too high.", "These states are calculated without spin–orbit coupling, which would split Br 4p.", "The remaining notes are on the crystal's structure and ground state.", "r²SCAN+rVV10 can choose the wrong magnetic order, or give one to a crystal that really has none."], "caution": "The crystal's structure or ground state is in some doubt; see the notes after the results.", "values": {"filled_shells": {"La 5d": {"electrons_per_atom": 1.8, "centre_eV": -2.92, "lower_mark_eV": null, "upper_mark_eV": -0.1}, "La 4f": {"electrons_per_atom": 0.2, "centre_eV": -2.29, "lower_mark_eV": -4.8, "upper_mark_eV": -0.2}, "Tc 4d": {"electrons_per_atom": 6.2, "centre_eV": -1.39, "lower_mark_eV": -2.0, "upper_mark_eV": -0.9}, "Br 4p": {"electrons_per_atom": 5.3, "centre_eV": -4.6, "lower_mark_eV": -5.5, "upper_mark_eV": -3.7}}, "shares_within_0.3_eV_of_the_valence_band_top_percent": {"La 5d": 72, "La 4f": 6, "Br 4p": 6, "the rest": 16}, "shares_within_0.3_eV_of_the_conduction_band_bottom_percent": {"La 5d": 76, "La 4f": 7, "Br 4p": 4, "the rest": 12}, "shares_of_the_highest_filled_state_percent": {"La 5d": 71, "La 4f": 6, "Br 4p": 6, "the rest": 17}, "shares_of_the_lowest_empty_state_percent": {"La 5d": 78, "La 4f": 8, "Br 4p": 4, "the rest": 10}}, "structure": {"cell": {"a": 7.716, "b": 9.513, "c": 9.613, "alpha": 111.59, "beta": 108.01, "gamma": 97.4}, "sites": [["La", "2i", 0.0111, 0.8871, 0.6851], ["La", "2i", 0.1286, 0.7521, 0.0443], ["La", "2i", 0.3783, 0.1982, 0.1527], ["Tc", "1a", 0, 0, 0], ["Br", "2i", 0.1024, 0.8365, 0.3724], ["Br", "2i", 0.1822, 0.6247, 0.723], ["Br", "2i", 0.266, 0.4593, 0.0727], ["Br", "2i", 0.3935, 0.291, 0.4865], ["Br", "2i", 0.4426, 0.0761, 0.8233]], "relaxed_in": "r²SCAN+rVV10", "starting_structure": "a guess, made by putting other elements into another crystal's structure, and relaxing or resizing it with learned potentials"}, "ground_state": {"method": "r²SCAN+rVV10", "program": "our DFT code", "energy_above_hull_meV_per_atom": 0, "magnetic_order": "antiferromagnetic"}, "notes_on_the_results": {"notes": ["Part of La 5d lies far down, among the s bands, which pull its lower mark down to −7.9 eV, so that isn't given as a value.", "The remaining notes are on the crystal's structure and ground state.", "Where a spin is spread over several atoms, as here, the gap in r²SCAN+rVV10 was typically about half of HSE06's in our tests."]}, "run_times": {"this_property": ["Our DFT code, r²SCAN+rVV10 single point with density of states (34 atoms, 3×3×3 k-mesh, 180-point k-mesh for the density of states, spin-polarised): 9.9 min on 16 vCPUs (Intel Xeon)."]}}